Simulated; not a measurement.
{"series": "Adsorption of ammonia and the methylamines on α-cristobalite SiO₂(101) with 2.4 OSiMe₃ and 2.4 OH per nm², beyond DFT", "what_changes": "the number of methyl groups", "about": "These values are gathered from the members' own records, and the series may have further members that aren't given here. A pair of members is compared in the methods that have both. The methods disagree on it if two put it in opposite orders, each by more than any stated margin, and it's otherwise too close to tell if one is within that margin. Signs are counted likewise. A percentage is null where the mean size is within the margin. Agreement between methods doesn't show that they're right.", "quantities": [{"quantity": "adsorption energy, in eV", "methods_and_checks": ["Plane-wave PAW DFT, with one adsorbate in a periodic slab's cell. A learned potential proposed the poses, r²SCAN+rVV10 relaxed the best, and the other functionals took its lowest structure, which they relaxed again on metals and left as it was elsewhere, so another form may be lower in them. Each value is for the lowest structure found in which the adsorbate stays whole, counted from the clean slab and the free adsorbate, and is negative for binding. A member that reacted in every start, or in effect in its lowest structure, is missing. Reactions weren't searched for and no barrier was calculated, so a member with no remark on a lower product may be only metastable too. Members can also differ in their cell, as each one's coverage shows, and unlike surfaces in their slab's thickness and in how fully they're ended. The methods beyond DFT are single points on r²SCAN+rVV10's structures. The RPA takes the whole slab and PBEsol's orbitals, and rSE adds renormalised single excitations. A CCSD(T)-corrected value is RPA+rSE's on the slab, or failing that r²SCAN+rVV10's, plus CCSD(T)'s difference from it on a capped cluster."], "members": [{"member": "NH3", "note": "0.6 per nm²; hydrogen-bonded, reaching below the outermost atoms; in r²SCAN+rVV10 its class is unchecked against measurements; in CCSD(T) its class is unchecked against measurements", "CCSD(T)-corrected": -0.68, "RPA+rSE": -0.71, "RPA": -0.57, "r²SCAN+rVV10": -0.77, "rev-vdW-DF2": -0.72, "RPBE-D3": -0.67, "HSE06-D3": -0.73, "ωB97M-V": -0.71}, {"member": "MeNH2", "note": "0.6 per nm²; hydrogen-bonded, reaching below the outermost atoms; in r²SCAN+rVV10 its class is unchecked against measurements; its own record has a doubt; in CCSD(T) its class is unchecked against measurements", "CCSD(T)-corrected": -0.74, "RPA+rSE": -0.78, "RPA": -0.63, "r²SCAN+rVV10": -0.82, "rev-vdW-DF2": -0.8, "RPBE-D3": -0.78, "HSE06-D3": -0.82, "ωB97M-V": -0.77}, {"member": "HNMe2", "note": "0.6 per nm²; hydrogen-bonded, reaching below the outermost atoms; in r²SCAN+rVV10 its class is unchecked against measurements; its own record has a doubt; in CCSD(T) its class is unchecked against measurements", "CCSD(T)-corrected": -0.62, "RPA+rSE": -0.66, "RPA": -0.47, "r²SCAN+rVV10": -0.69, "rev-vdW-DF2": -0.65, "RPBE-D3": -0.65, "HSE06-D3": -0.66, "ωB97M-V": -0.67}], "agreement": {"margin": 0.05, "all methods": {"on_each_member's_sign": {"agree": 3, "disagree": 0}, "on_each_pair's_order": {"agree": 1, "disagree": 0, "too_close_to_tell": 2}}, "RPA+rSE against CCSD(T)-corrected": {"on_each_member's_sign": {"agree": 3, "disagree": 0}, "on_each_pair's_order": {"agree": 2, "disagree": 0, "too_close_to_tell": 1}, "mean_difference": -0.0367, "mean_absolute_difference_as_percent_of_the_mean_size": 5.4, "mean_absolute_difference_in_changes_between_members_as_percent_of_their_mean_size": 8.3}, "RPA against CCSD(T)-corrected": {"on_each_member's_sign": {"agree": 3, "disagree": 0}, "on_each_pair's_order": {"agree": 3, "disagree": 0}, "mean_difference": 0.123, "mean_absolute_difference_as_percent_of_the_mean_size": 18.1, "mean_absolute_difference_in_changes_between_members_as_percent_of_their_mean_size": 33.3}, "r²SCAN+rVV10 against CCSD(T)-corrected": {"on_each_member's_sign": {"agree": 3, "disagree": 0}, "on_each_pair's_order": {"agree": 2, "disagree": 0, "too_close_to_tell": 1}, "mean_difference": -0.08, "mean_absolute_difference_as_percent_of_the_mean_size": 11.8, "mean_absolute_difference_in_changes_between_members_as_percent_of_their_mean_size": 16.7}, "rev-vdW-DF2 against CCSD(T)-corrected": {"on_each_member's_sign": {"agree": 3, "disagree": 0}, "on_each_pair's_order": {"agree": 3, "disagree": 0}, "mean_difference": -0.0433, "mean_absolute_difference_as_percent_of_the_mean_size": 6.4, "mean_absolute_difference_in_changes_between_members_as_percent_of_their_mean_size": 25.0}, "RPBE-D3 against CCSD(T)-corrected": {"on_each_member's_sign": {"agree": 3, "disagree": 0}, "on_each_pair's_order": {"agree": 2, "disagree": 0, "too_close_to_tell": 1}, "mean_difference": -0.02, "mean_absolute_difference_as_percent_of_the_mean_size": 3.9, "mean_absolute_difference_in_changes_between_members_as_percent_of_their_mean_size": 41.7}, "HSE06-D3 against CCSD(T)-corrected": {"on_each_member's_sign": {"agree": 3, "disagree": 0}, "on_each_pair's_order": {"agree": 3, "disagree": 0}, "mean_difference": -0.0567, "mean_absolute_difference_as_percent_of_the_mean_size": 8.3, "mean_absolute_difference_in_changes_between_members_as_percent_of_their_mean_size": 33.3}, "ωB97M-V against CCSD(T)-corrected": {"on_each_member's_sign": {"agree": 3, "disagree": 0}, "on_each_pair's_order": {"agree": 2, "disagree": 0, "too_close_to_tell": 1}, "mean_difference": -0.0367, "mean_absolute_difference_as_percent_of_the_mean_size": 5.4, "mean_absolute_difference_in_changes_between_members_as_percent_of_their_mean_size": 16.7}}}]}